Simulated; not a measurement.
{"formula": "Ba3Bi2S7", "space_group": "C2/m", "property": "band gap", "method": {"name": "HSE06, without phonons or spin–orbit coupling, but for the values that name the coupling", "program": "dft", "known_error": "In our tests on 150 semiconductors to which it gave 1 to 4 eV, HSE06 missed the measured gap by 0.3 eV on average, and was up to about 1 eV too narrow in ionic ones."}, "notes": ["HSE06's band edges were sought on its k-mesh, at points where the ground state's bands lie at or near their edges, and where its own levels pointed to a narrower gap. So a place that symmetry doesn't fix is usually taken from those bands, and is only rough.", "The change that spin–orbit coupling makes to the gap is from HSE06 made self-consistent with it.", "In our tests on 16 gaps under 4 eV, HSE06 with the coupling was 0.2 eV narrower than measured on average, and it can be 1 eV narrower in an ionic crystal.", "Coordinates of k are in the reciprocal axes of the conventional cell."], "values": {"band_gap_eV": 2.43, "gap_type": "indirect", "valence_top_at": "near k = (0.23, 0.67, −0.13)", "conduction_bottom_at": "near k = (0.67, 0, −0.5)", "least_direct_gap_eV": 2.54, "least_direct_gap_at": "near k = (0.77, 0, −0.55)", "band_gap_with_spin_orbit_eV": 2.31, "least_direct_gap_with_spin_orbit_eV": 2.42}, "structure": {"cell": {"a": 13.105, "b": 12.35, "c": 9.249, "beta": 112.06}, "sites": [["Ba", "4i", 0.0623, 0, 0.2373], ["Ba", "8j", 0.1788, 0.2441, 0.7026], ["Bi", "4g", 0, 0.2833, 0], ["Bi", "4i", 0.4362, 0, 0.6674], ["S", "4i", 0.1245, 0, 0.6086], ["S", "4i", 0.279, 0, 0.7893], ["S", "4i", 0.3324, 0, 0.379], ["S", "8j", 0.0771, 0.2709, 0.3312], ["S", "8j", 0.1409, 0.1445, 0.0032]], "relaxed_in": "r²SCAN+rVV10", "starting_structure": "a guess, made by putting other elements into another crystal's structure, and relaxing or resizing it with learned potentials"}, "ground_state": {"method": "r²SCAN+rVV10", "program": "dft", "energy_above_hull_meV_per_atom": 0, "band_gap_eV": 1.83, "band_gap_with_spin_orbit_eV": 1.75, "magnetic_order": "none"}, "notes_on_the_results": {"notes": ["The remaining notes are on the crystal's structure and ground state.", "The crystal's relaxation began in space group C2/c with 48 atoms in the primitive cell, and ended within 0.03 Å of the higher symmetry of space group C2/m."]}, "run_times": {"this_property": ["HSE06 single point with band energies (24 atoms, 12 k-points, bands at 8 k-points): 37 s on 32 vCPUs (AMD EPYC).", "HSE06 single point with band energies (24 atoms, 9 k-points, bands at 4 k-points): 22 s on 16 vCPUs (AMD EPYC).", "HSE06+SOC single point with band energies (24 atoms, 9 k-points, bands at 4 k-points): 1.9 min on 32 vCPUs (AMD EPYC).", "Together these used 86 vCPU-minutes."]}}